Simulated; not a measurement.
{"series": "W in conducting borides, oxides and phosphides, between the sites", "what_changes": "the host", "about": "These values are gathered from the members' own records, and the series may have further members that aren't given here. A pair of members is compared in the methods that have both. The methods disagree on it if two put it in opposite orders, each by more than any stated margin, and it's otherwise too close to tell if one is within that margin. Signs are counted likewise. A percentage is null where the mean size is within the margin. Agreement between methods doesn't show that they're right.", "quantities": [{"quantity": "the solution energy from the guest's element, in eV", "methods_and_checks": [{"for": ["TiB₂", "ZrB₂", "NbB₂", "MoP", "HfB₂", "TaB₂", "IrO₂"], "about": "Calculated in the DFT code at 0 K, at r²SCAN's structures, which began from a learned potential's search. The other methods are single points. These solution energies haven't been checked against measurements."}, {"for": ["RuO₂"], "about": "The other methods are single points. These solution energies haven't been checked against measurements."}], "members": [{"member": "TiB₂", "note": "In its lowest form the guest has taken a host atom's site, and pushed that atom out. Its own record lists a doubt.", "r²SCAN": 13.26, "PBEsol": 12.76, "RPBE": 12.75, "optB86b-vdW": 12.66}, {"member": "ZrB₂", "note": "In its lowest form the guest has taken a host atom's site, and pushed that atom out. Its own record lists a doubt.", "r²SCAN": 12.65, "PBEsol": 12.79, "RPBE": 12.19, "optB86b-vdW": 12.44}, {"member": "NbB₂", "note": "In its lowest form the guest has taken a host atom's site, and pushed that atom out. Its own record lists a doubt.", "r²SCAN": 10.42, "PBEsol": 10.65, "RPBE": 10.07, "optB86b-vdW": 10.22}, {"member": "MoP", "note": "In its lowest form the guest has taken a host atom's site, and pushed that atom out.", "r²SCAN": 8.09, "PBEsol": 8.13, "RPBE": 7.66, "optB86b-vdW": 7.9}, {"member": "RuO₂"}, {"member": "HfB₂", "note": "In its lowest form the guest has taken a host atom's site, and pushed that atom out. Its own record lists a doubt.", "r²SCAN": 13.77, "PBEsol": 13.76, "RPBE": 13.02, "optB86b-vdW": 13.39}, {"member": "TaB₂", "note": "In its lowest form the guest has taken a host atom's site, and pushed that atom out. Its own record lists a doubt.", "r²SCAN": 10.25, "PBEsol": 10.43, "RPBE": 9.68, "optB86b-vdW": 9.96}, {"member": "IrO₂", "note": "In its lowest form the guest has taken a host atom's site, and pushed that atom out.", "r²SCAN": 2.44, "PBEsol": 2.87, "RPBE": 2.6, "optB86b-vdW": 2.54}]}, {"quantity": "the migration barrier as an interstitial, along the easiest direction, in eV", "methods_and_checks": [{"for": ["TiB₂", "ZrB₂", "NbB₂", "MoP", "HfB₂", "TaB₂", "IrO₂"], "about": "Calculated in the DFT code at 0 K, at r²SCAN's structures, which began from a learned potential's search. The other methods are single points. Interstitials' barriers in compounds haven't been checked against measurements."}, {"for": ["RuO₂"], "about": "The other methods are single points. Interstitials' barriers in compounds haven't been checked against measurements."}], "members": [{"member": "TiB₂", "note": "In its lowest form the guest has taken a host atom's site, and pushed that atom out. Its own record lists a doubt.", "r²SCAN": 1.67, "PBEsol": 2.02, "RPBE": 1.54, "optB86b-vdW": 1.76}, {"member": "ZrB₂", "note": "In its lowest form the guest has taken a host atom's site, and pushed that atom out. Its own record lists a doubt.", "r²SCAN": 2.31, "PBEsol": 2.15, "RPBE": 2.25, "optB86b-vdW": 2.24}, {"member": "NbB₂", "note": "In its lowest form the guest has taken a host atom's site, and pushed that atom out. Its own record lists a doubt.", "r²SCAN": 2.14, "PBEsol": 2.13, "RPBE": 1.99, "optB86b-vdW": 2.11}, {"member": "MoP", "note": "In its lowest form the guest has taken a host atom's site, and pushed that atom out. Its own record lists a doubt.", "r²SCAN": 0.6, "PBEsol": 0.49, "RPBE": 0.62, "optB86b-vdW": 0.63}, {"member": "RuO₂"}, {"member": "HfB₂", "note": "In its lowest form the guest has taken a host atom's site, and pushed that atom out. Its own record lists a doubt.", "r²SCAN": 2.42, "PBEsol": 2.21, "RPBE": 2.36, "optB86b-vdW": 2.32}, {"member": "TaB₂", "note": "In its lowest form the guest has taken a host atom's site, and pushed that atom out. Its own record lists a doubt.", "r²SCAN": 2.13, "PBEsol": 2.04, "RPBE": 1.97, "optB86b-vdW": 2.01}, {"member": "IrO₂", "note": "In its lowest form the guest has taken a host atom's site, and pushed that atom out.", "r²SCAN": 0.67, "PBEsol": 0.89, "RPBE": 0.85, "optB86b-vdW": 0.95}]}]}